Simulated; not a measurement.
{"formula": "Pm3AgO6", "space_group": "P-1", "property": "effective masses", "method": {"name": "r²SCAN without spin–orbit coupling or phonons, as the bare bands' conductivity masses, averaged over each edge's carriers at 300 K", "program": "Our DFT code and BoltzTraP2 26.3.1", "known_error": "We have no test on the edges of a gap that may lie between d levels, whose masses depend strongly on the functional."}, "notes": ["A carrier's mass is the harmonic mean over directions.", "The distance to the next band is the least at one k-point, among the states within 0.1 eV of the edge.", "Real 4f levels, which are left out, can lie within the gap, and then take the place of a band edge.", "Coordinates of k are in the reciprocal axes of the conventional cell.", "The remaining notes are on the crystal's structure and ground state.", "Pm is calculated as trivalent, with its 4f electrons held in the core, so their moment and levels are left out. Its PAW file is pslibrary's, regenerated with an added f projector that was set by agreement with VASP.", "In our tests on oxides and fluorides of Cu or Ag that is beyond divalent, the gap in r²SCAN was typically 45 to 65% narrower than HSE06's, which may itself be too wide."], "caution": "Some of these results are doubtful; see the notes after them.", "structure": {"cell": {"a": 3.757, "b": 5.667, "c": 7.092, "alpha": 91.01, "beta": 103.13, "gamma": 91.09}, "sites": [["Ag", "1a", 0, 0, 0], ["Pm", "1b", 0, 0, 0.5], ["Pm", "2i", 0.3881, 0.4712, 0.2323], ["O", "2i", 0.13, 0.7919, 0.7974], ["O", "2i", 0.1547, 0.2961, 0.8811], ["O", "2i", 0.4843, 0.7442, 0.4809]], "relaxed_in": "r²SCAN", "starting_structure": "a guess, made by putting other elements into another crystal's structure, and relaxing or resizing it with learned potentials"}, "values": {"electron_mass_mₑ": 1.7, "electron_masses_by_direction_mₑ": {"at 7° from b": 0.83, "at 20° from a": 2.7, "at 9° from [101]": 5.4}, "electron_density_of_states_mass_mₑ": 2.1, "effective_density_of_conduction_states_at_300_K_per_cm3": 7.5e+19, "conduction_bottom_at": "zone-boundary point k = (0, 0.5, 0)", "distance_to_the_next_conduction_band_eV": 3.96, "hole_mass_mₑ": 2.4, "hole_masses_by_direction_mₑ": {"along b": 1.1, "at 26° from [101]": 6.6, "at 9° from [10−1]": 7.7}, "hole_density_of_states_mass_mₑ": 11, "effective_density_of_valence_states_at_300_K_per_cm3": 8.5e+20, "valence_top_at": "zone-boundary point k = (0, 0.5, −0.5)", "distance_to_the_next_valence_band_eV": 0.06}, "ground_state": {"method": "r²SCAN", "program": "our DFT code", "energy_above_hull_meV_per_atom": 0, "magnetic_order_without_4f_moments": "none"}, "notes_on_the_results": {"notes": ["HSE06 puts the valence top at Γ, so the holes' masses may differ from these.", "The gap of these bands, 1.45 eV, is well under HSE06's, 2.46, so their edges may be other states than the real ones, or have other shapes."]}, "run_times": {"this_property": ["Our DFT code, r²SCAN single point with band energies, 5 runs (10 atoms, 72 k-points): from 4 s (bands at 178 k-points) to 17 s (bands at 304 k-points) on 16 vCPUs, summing to 52 s.", "Our DFT code, r²SCAN single point with band energies (10 atoms, 72 k-points, bands at 1 k-point): 9 s on 4 vCPUs (Intel Xeon).", "BoltzTraP2, band interpolation and Boltzmann transport (10 atoms, 5 bands, 711 irreducible k-points): 14 s on 4 vCPUs (AMD EPYC).", "Together these used 15 vCPU-minutes."]}}